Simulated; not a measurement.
{"series": "Adsorption of the hydrides of Si, P, S and Cl on hydroxylated anatase TiO₂(001), with 4.7 terminal OH per nm², beyond DFT", "what_changes": "the element", "about": "These values are gathered from the members' own records, and the series may have further members that aren't given here. A pair of members is compared in the methods that have both. The methods disagree on it if two put it in opposite orders, each by more than any stated margin, and it's otherwise too close to tell if one is within that margin. Signs are counted likewise. A percentage is null where the mean size is within the margin. Agreement between methods doesn't show that they're right.", "quantities": [{"quantity": "adsorption energy, in eV", "methods_and_checks": ["Plane-wave PAW DFT, with one adsorbate in a periodic slab's cell. A learned potential proposed the poses, r²SCAN+rVV10 relaxed the best, and the other functionals took its lowest structure, which they relaxed again on metals and left as it was elsewhere, so another form may be lower in them. Each value is for the lowest structure found in which the adsorbate stays whole, counted from the clean slab and the free adsorbate, and is negative for binding. A member that reacted in every start, or in effect in its lowest structure, is missing. Reactions weren't searched for and no barrier was calculated, so a member with no remark on a lower product may be only metastable too. Members can also differ in their cell, as each one's coverage shows, and unlike surfaces in their slab's thickness and in how fully they're ended. The methods beyond DFT are single points on r²SCAN+rVV10's structures. The RPA takes the whole slab and PBEsol's orbitals, and rSE adds renormalised single excitations. A CCSD(T)-corrected value is RPA+rSE's on the slab, or failing that r²SCAN+rVV10's, plus CCSD(T)'s difference from it on a capped cluster."], "members": [{"member": "SiH4", "note": "0.8 per nm²; no bond to the surface; in r²SCAN+rVV10 its class is unchecked against measurements; in RPA+rSE its class is unchecked against measurements", "RPA+rSE": -0.28, "RPA": -0.2, "r²SCAN+rVV10": -0.26, "rev-vdW-DF2": -0.22, "RPBE-D3": -0.32, "HSE06-D3": -0.35, "ωB97M-V": -0.29}, {"member": "H2S", "note": "0.8 per nm²; hydrogen-bonded; in r²SCAN+rVV10 its class is unchecked against measurements; in RPA+rSE its class is unchecked against measurements", "RPA+rSE": -0.47, "RPA": -0.34, "r²SCAN+rVV10": -0.45, "rev-vdW-DF2": -0.43, "RPBE-D3": -0.46, "HSE06-D3": -0.49, "ωB97M-V": -0.38}, {"member": "HCl", "note": "0.8 per nm²; hydrogen-bonded; in r²SCAN+rVV10 its class is unchecked against measurements; in RPA+rSE its class is unchecked against measurements", "RPA+rSE": -0.41, "RPA": -0.3, "r²SCAN+rVV10": -0.53, "rev-vdW-DF2": -0.49, "RPBE-D3": -0.47, "HSE06-D3": -0.54, "ωB97M-V": -0.38}], "agreement": {"margin": 0.05, "all methods": {"on_each_member's_sign": {"agree": 3, "disagree": 0}, "on_each_pair's_order": {"agree": 2, "disagree": 1}}, "RPA against RPA+rSE": {"on_each_member's_sign": {"agree": 3, "disagree": 0}, "on_each_pair's_order": {"agree": 2, "disagree": 0, "too_close_to_tell": 1}, "mean_difference": 0.107, "mean_absolute_difference_as_percent_of_the_mean_size": 27.6, "mean_absolute_difference_in_changes_between_members_as_percent_of_their_mean_size": 26.3}, "r²SCAN+rVV10 against RPA+rSE": {"on_each_member's_sign": {"agree": 3, "disagree": 0}, "on_each_pair's_order": {"agree": 2, "disagree": 1}, "mean_difference": -0.0267, "mean_absolute_difference_as_percent_of_the_mean_size": 13.8, "mean_absolute_difference_in_changes_between_members_as_percent_of_their_mean_size": 73.7}, "rev-vdW-DF2 against RPA+rSE": {"on_each_member's_sign": {"agree": 3, "disagree": 0}, "on_each_pair's_order": {"agree": 2, "disagree": 1}, "mean_difference": 0.00667, "mean_absolute_difference_as_percent_of_the_mean_size": 15.5, "mean_absolute_difference_in_changes_between_members_as_percent_of_their_mean_size": 73.7}, "RPBE-D3 against RPA+rSE": {"on_each_member's_sign": {"agree": 3, "disagree": 0}, "on_each_pair's_order": {"agree": 2, "disagree": 0, "too_close_to_tell": 1}, "mean_difference": -0.03, "mean_absolute_difference_as_percent_of_the_mean_size": 9.5, "mean_absolute_difference_in_changes_between_members_as_percent_of_their_mean_size": 36.8}, "HSE06-D3 against RPA+rSE": {"on_each_member's_sign": {"agree": 3, "disagree": 0}, "on_each_pair's_order": {"agree": 2, "disagree": 0, "too_close_to_tell": 1}, "mean_difference": -0.0733, "mean_absolute_difference_as_percent_of_the_mean_size": 19.0, "mean_absolute_difference_in_changes_between_members_as_percent_of_their_mean_size": 57.9}, "ωB97M-V against RPA+rSE": {"on_each_member's_sign": {"agree": 3, "disagree": 0}, "on_each_pair's_order": {"agree": 2, "disagree": 0, "too_close_to_tell": 1}, "mean_difference": 0.0367, "mean_absolute_difference_as_percent_of_the_mean_size": 11.2, "mean_absolute_difference_in_changes_between_members_as_percent_of_their_mean_size": 52.6}}}]}